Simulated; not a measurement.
{"formula": "RbTc3Br10", "space_group": "C2/m", "property": "orbital make-up of the electronic states", "method": {"name": "r²SCAN+rVV10, with Löwdin's projections of the states", "program": "our DFT code", "known_error": "In our tests on 61 crystals, our DFT code and VASP agreed within 0.05 eV on a centre and 1 point on a share nine times in ten, but another choice of orbitals often changes a share by 10 to 60% of itself, and typically moves a centre by 0.1 eV, or by 0.3 for an early metal's d and 0.7 for a metal's p."}, "notes": ["Our DFT code projects the states on free atoms' orbitals, made orthogonal by Löwdin's method, and our own script averages over energy, so counts and shares are approximate.", "A shell's centre is the mean energy of the middle 80% of its filled states, over all its element's atoms, and its marks are the means around their 10% and 90% points. Its count includes its share of the bonds, so a formally empty shell has one too.", "Energies are from the valence-band top, and states are counted down to −12 eV, or −17 for Rb 4p and Br 4p. A shell may have gaps between its marks, so its centre is a mean and needn't be a level. Weight in a distant band can pull a mark far out, and the centre too.", "The shares of the highest filled and the lowest empty state are means over any states that are degenerate with them. Those within 0.3 eV can differ, since a flatter band nearby can outweigh that state.", "The rest of the states lies in shells that aren't named, such as most elements' outer s, or in no orbital, as between the atoms. Most metals' empty p shells aren't projected on, so their neighbours' counts and shares take in part of that weight.", "These states are calculated without spin–orbit coupling, which would split Br 4p and Rb 4p.", "The remaining notes are on the crystal's structure and ground state.", "Without a U, the gap in r²SCAN+rVV10 of a compound with moments on an open d shell can be several times too narrow.", "r²SCAN+rVV10 can choose the wrong magnetic order, or give one to a crystal that really has none."], "structure": {"cell": {"a": 14.544, "b": 10.947, "c": 10.134, "beta": 92.4}, "sites": [["Rb", "4g", 0, 0.2147, 0], ["Tc", "4i", 0.2354, 0, 0.8214], ["Tc", "8j", 0.2015, 0.3908, 0.3703], ["Br", "4i", 0.0708, 0, 0.7472], ["Br", "4i", 0.1579, 0, 0.0587], ["Br", "4i", 0.3576, 0, 0.4311], ["Br", "4i", 0.3742, 0, 0.9731], ["Br", "8j", 0.0442, 0.3459, 0.2952], ["Br", "8j", 0.1569, 0.161, 0.4953], ["Br", "8j", 0.2368, 0.2306, 0.8201]], "relaxed_in": "r²SCAN+rVV10", "starting_structure": "a guess, made by putting other elements into another crystal's structure, and relaxing or resizing it with learned potentials"}, "values": {"filled_shells": {"Rb 4p": {"electrons_per_atom": 6.0, "centre_eV": -9.64, "lower_mark_eV": -9.7, "upper_mark_eV": -9.6}, "Tc 4d": {"electrons_per_atom": 5.6, "centre_eV": -3.01, "lower_mark_eV": -4.8, "upper_mark_eV": -0.7}, "Br 4p": {"electrons_per_atom": 5.3, "centre_eV": -2.44, "lower_mark_eV": -4.6, "upper_mark_eV": -0.6}}, "shares_within_0.3_eV_of_the_valence_band_top_percent": {"Br 4p": 70, "Tc 4d": 29, "the rest": 1}, "shares_within_0.3_eV_of_the_conduction_band_bottom_percent": {"Tc 4d": 73, "Br 4p": 26, "the rest": 1}, "shares_of_the_highest_filled_state_percent": {"Br 4p": 67, "Tc 4d": 32, "the rest": 1}, "shares_of_the_lowest_empty_state_percent": {"Tc 4d": 73, "Br 4p": 25, "the rest": 1}}, "ground_state": {"method": "r²SCAN+rVV10", "program": "our DFT code", "energy_above_hull_meV_per_atom": 45, "magnetic_order": "antiferromagnetic"}, "notes_on_the_results": {"notes": ["The highest energy at which Rb 4p holds most of the states is −9.59 eV, and the next band begins 4.15 eV above that."]}, "run_times": {"this_property": ["Our DFT code, r²SCAN+rVV10 single point with density of states (28 atoms, 48 k-points, 294-point k-mesh for the density of states, spin-polarised): 14 min on 16 vCPUs (Intel Xeon)."]}}